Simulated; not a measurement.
{"series": "Competing phases: a (hkl) superlattice of rutile TiO₂ and GeO₂, with 3 and 3 planes of cations in turn, stress-free", "what_changes": "the layers' plane", "about": "These values are gathered from the members' own records, and the series may have further members that aren't given here. A pair of members is compared in the methods that have both. The methods disagree on it if two put it in opposite orders, each by more than any stated margin, and it's otherwise too close to tell if one is within that margin. Signs are counted likewise. A percentage is null where the mean size is within the margin. Agreement between methods doesn't show that they're right.", "quantities": [{"quantity": "its energy over the compounds into which it could split, in meV per formula unit", "methods_and_checks": ["DFT in VASP at 0 K, in small ordered cells, from structures that the learned potential PET-MAD proposed. Each functional has its own relaxations, but for HSE06, which is on the r²SCAN+rVV10 structures. For such cells it has no check against measurements."], "members": [{"member": "(001)", "r²SCAN+rVV10": 96.8, "PBEsol": 91.6, "LDA": 98.7, "HSE06": 97.2}, {"member": "(100)", "r²SCAN+rVV10": 13.6, "PBEsol": 4.8, "LDA": 5.3, "HSE06": 17.9}], "agreement": {"margin": 1.5, "all methods": {"on_each_member's_sign": {"agree": 2, "disagree": 0}, "on_each_pair's_order": {"agree": 1, "disagree": 0}}, "PBEsol against r²SCAN+rVV10": {"on_each_member's_sign": {"agree": 2, "disagree": 0}, "on_each_pair's_order": {"agree": 1, "disagree": 0}, "mean_difference": -7.0, "mean_absolute_difference_as_percent_of_the_mean_size": 12.7, "mean_absolute_difference_in_changes_between_members_as_percent_of_their_mean_size": 4.3}, "LDA against r²SCAN+rVV10": {"on_each_member's_sign": {"agree": 2, "disagree": 0}, "on_each_pair's_order": {"agree": 1, "disagree": 0}, "mean_difference": -3.2, "mean_absolute_difference_as_percent_of_the_mean_size": 9.2, "mean_absolute_difference_in_changes_between_members_as_percent_of_their_mean_size": 12.3}, "HSE06 against r²SCAN+rVV10": {"on_each_member's_sign": {"agree": 2, "disagree": 0}, "on_each_pair's_order": {"agree": 1, "disagree": 0}, "mean_difference": 2.35, "mean_absolute_difference_as_percent_of_the_mean_size": 4.3, "mean_absolute_difference_in_changes_between_members_as_percent_of_their_mean_size": 4.7}}}]}